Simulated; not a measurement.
{"formula": "Cs2RaP2O6", "space_group": "R-3m", "property": "orbital make-up of the electronic states", "method": {"name": "r²SCAN, with Löwdin's projections of the states", "program": "our DFT code", "known_error": "In our tests on 61 crystals, our DFT code and VASP agreed within 0.05 eV on a centre and 1 point on a share nine times in ten, but another choice of orbitals often changes a share by 10 to 60% of itself, and typically moves a centre by 0.1 eV, or by 0.3 for an early metal's d and 0.7 for a metal's p."}, "notes": ["Our DFT code projects the states on free atoms' orbitals, made orthogonal by Löwdin's method, and our own script averages over energy, so counts and shares are approximate.", "A shell's centre is the mean energy of the middle 80% of its filled states, over all its element's atoms, and its marks are the means around their 10% and 90% points. Its count includes its share of the bonds, so a formally empty shell has one too.", "What a shell has below the lowest energy that is counted, as in the 2s bands of N, O and F, is left out, so its count can be short.", "Energies are from the valence-band top, and states are counted down to −12 eV, or −17 for Cs 5p. A shell may have gaps between its marks, so its centre is a mean and needn't be a level. Weight in a distant band can pull a mark far out, and the centre too.", "The shares of the highest filled and the lowest empty state are means over any states that are degenerate with them. Those within 0.3 eV can differ, since a flatter band nearby can outweigh that state.", "The empty d shell of Ra is projected on for the shares, and not for the counts.", "The empty d shell of Cs isn't projected on, so the other atoms' shares take in part of that weight.", "The d shell of Ra is wide enough to take in part of the neighbours' states, so its weight in the filled states can be too high.", "These states are calculated without spin–orbit coupling, which would split Cs 5p.", "The remaining notes are on the crystal's structure and ground state.", "Nearly all the compounds of Ra from which the hull is built are copies of like elements' compounds, so a missing competing phase is likelier than usual.", "The gap in r²SCAN is typically 20 to 30% too narrow, by our tests."], "caution": "Some of these results are doubtful; see the notes after them.", "values": {"filled_shells": {"Cs 5p": {"electrons_per_atom": 6.0, "centre_eV": -7.21, "lower_mark_eV": -7.4, "upper_mark_eV": -6.6}, "P 3p": {"electrons_per_atom": 1.5, "centre_eV": -5.02, "lower_mark_eV": -8.5, "upper_mark_eV": -1.8}, "O 2p": {"electrons_per_atom": 5.2, "centre_eV": -2.64, "lower_mark_eV": -6.0, "upper_mark_eV": -0.8}}, "shares_within_0.3_eV_of_the_valence_band_top_percent": {"O 2p": 67, "P 3p": 11, "Ra 6d": 4, "the rest": 19}, "shares_within_0.3_eV_of_the_conduction_band_bottom_percent": {"P 3p": 7, "O 2p": 5, "Ra 6d": 2, "the rest": 86}, "shares_of_the_highest_filled_state_percent": {"O 2p": 69, "P 3p": 10, "the rest": 21}, "shares_of_the_lowest_empty_state_percent": {"P 3p": 8, "O 2p": 4, "Ra 6d": 1, "the rest": 86}}, "structure": {"cell": {"a": 6.361, "c": 18.863}, "sites": [["Cs", "6c", 0, 0, 0.2255], ["Ra", "3a", 0, 0, 0], ["P", "6c", 0, 0, 0.4419], ["O", "18h", 0.1337, 0.8663, 0.5813]], "relaxed_in": "r²SCAN", "starting_structure": "a guess, made by putting other elements into another crystal's structure, with its cell estimated from like compounds, by learned potentials and a fit to DFT's volumes"}, "ground_state": {"method": "r²SCAN", "program": "our DFT code", "energy_above_hull_meV_per_atom": 12, "magnetic_order": "none"}, "notes_on_the_results": {"notes": ["The highest energy at which Cs 5p holds most of the states is −6.93 eV, with no empty range between that and the next filled states.", "The rest of the states lies in shells that aren't named, such as most elements' outer s, or in no orbital, as between the atoms. At the conduction-band bottom it is so large that the named shells are a poor description. Most metals' empty p shells aren't projected on, so their neighbours' counts and shares take in part of that weight."]}, "run_times": {"this_property": ["Our DFT code, r²SCAN single point with density of states, 2 runs (11 atoms, 5×5×5 k-mesh, 11×11×11 k-mesh for the density of states): 15 to 32 s each on 16 vCPUs (Intel Xeon).", "Of these, the runs added for the analysis of the shells (methods run: r²SCAN) used 4.0 vCPU-minutes.", "Of these, the runs added for the analysis of the band edges (methods run: r²SCAN) used 8.5 vCPU-minutes.", "A calculation may also rest on runs that weren't added for it."]}}